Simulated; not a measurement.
{"formula": "Mg6CrN5", "space_group": "P6_3/mcm", "property": "altermagnetism and spin splitting", "method": {"name": "r²SCAN", "program": "dft", "known_error": "Its classing of a given order agreed with a second analysis for all 137 antiferromagnets in our tests, so it is as sure as the calculated order and structure."}, "notes": ["These values belong to the calculated collinear order, which may well not be the real one, and another order would have others.", "In the calculated order, spins are opposed in all of the Cr–Cr pairs at 5.44 Å and in none at 5.61 Å. The real crystal's pattern can be another.", "The remaining notes are on the crystal's structure and ground state.", "r²SCAN can choose the wrong magnetic order, or give one to a crystal that really has none."], "caution": "The crystal's structure or ground state is in some doubt; see the notes after the results.", "structure": {"cell": {"a": 5.609, "c": 10.882}, "sites": [["Mg", "12k", 0.4082, 0, 0.1155], ["Cr", "2a", 0, 0, 0.25], ["N", "4d", "1/3", "2/3", 0], ["N", "6g", 0.6886, 0, 0.25]], "relaxed_in": "r²SCAN", "starting_structure": "a guess, made by putting other elements into a known structure and scaling its cell"}, "values": {"is_altermagnet": false, "largest_spin_moment_within_a_sphere_μB": 0.71}, "ground_state": {"method": "r²SCAN", "program": "dft", "energy_above_hull_meV_per_atom": 127, "magnetic_order": "antiferromagnetic"}, "notes_on_the_results": {"notes": ["It isn't an altermagnet, since an inversion takes one spin's atoms to the other's, which makes the two spins' bands the same at every k-point. None of the orders that were searched is one.", "The remaining notes are on the crystal's structure and ground state.", "A distortion to a lower symmetry shifts atoms by up to 0.07 Å, which is averaged out in the structure that is given.", "Without a U, the gap in r²SCAN of a compound with moments on an open d shell can be several times too narrow."]}}